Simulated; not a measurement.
{"formula": "La2CuGaAl6", "space_group": "P4mm", "property": "Bader charges", "method": {"name": "r²SCAN, with Bader's analysis of the density", "program": "our DFT code", "known_error": "In our tests on over 100 crystals, our DFT code's and VASP's mean charges of an element differed by 0.01 e in the median, and by about 0.3 e at most, in perchlorates, where our DFT code's match a calculation with all the electrons."}, "notes": ["Sites are numbered by element in the order of the structure's list, and are given only where an element's atoms differ by 0.05 e or more.", "A Bader charge is not an oxidation state: in a salt it's usually smaller, and in an alloy it also counts how the atoms share the space.", "Our own script averages the atoms' charges, and gives any maximum of the density on a bond between two like atoms of a non-metal or metalloid to those atoms.", "Electrons between the atoms, as in an electride, count as an atom's unless the density has a maximum there."], "values": {"mean_charges_e": {"La": 1.36, "Cu": -2.07, "Ga": -2.07, "Al": 0.24}, "charges_of_unlike_sites_e": {"Al1": 0.0, "Al2": -0.55, "Al3": 0.66, "Al4": 0.33}, "mean_basin_volumes_Å3": {"La": 23.1, "Cu": 24.9, "Ga": 28.4, "Al": 16.9}}, "structure": {"cell": {"a": 4.296, "c": 10.889}, "sites": [["La", "1a", 0, 0, 0], ["La", "1b", 0.5, 0.5, 0.4973], ["Cu", "1a", 0, 0, 0.3752], ["Ga", "1b", 0.5, 0.5, 0.8834], ["Al", "1a", 0, 0, 0.5984], ["Al", "1b", 0.5, 0.5, 0.1138], ["Al", "2c", 0.5, 0, 0.2586], ["Al", "2c", 0.5, 0, 0.7457]], "relaxed_in": "r²SCAN", "starting_structure": "a guess, made by putting other elements into another crystal's structure, and relaxing or resizing it with learned potentials"}, "ground_state": {"method": "r²SCAN", "program": "our DFT code", "energy_above_hull_meV_per_atom": 0, "magnetic_order": "none"}, "run_times": {"this_property": ["Our DFT code, r²SCAN single point with Bader charges (10 atoms, 432 k-points): 31 s on 4 vCPUs (AMD EPYC)."]}}